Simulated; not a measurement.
{"property": "how strain changes a point defect's energies", "host": "crystalline InGaZnO4 with Ga and Zn ordered", "formula": "InGaZnO4", "defect": "S on a site of O", "symbol": "S_O", "method": "Plane-wave PAW DFT, in a supercell of 168 sites with one k-point away from Γ, Gaussian smearing of 0.01 eV and no symmetry, at 0 K and without vibrations, dispersion or spin–orbit coupling. Each charge starts from its own lowest site, structure and spin, which a search of many sites, rebonded shapes and random moves had found in r²SCAN and HSE06, without strain. HSE06 relaxed the atoms to 0.005 eV/Å without strain, and to 0.01 at each strain of the series. DD-r²SCAN and r²SCAN each moved the atoms again, without strain. Each method has its own lattice and elastic constants, and its cutoff's middle is 510 eV in HSE06, 570 eV in DD-r²SCAN and 570 eV in r²SCAN. DD-r²SCAN is a dielectric-dependent global hybrid on r²SCAN, whose 24.7% of exact exchange is the inverse of r²SCAN's optical permittivity. Each relaxed cell was searched for lower electronic states. A strained one starts from the unstrained structure and magnetic order, so another form may come lower under strain. Dipoles come from the stress less the perfect supercell's, averaged over the defect's own symmetry.", "known_error": "Against measurements, and as a share of their mean size, HSE06 missed the volumes of 12 dopants in Si, Ge, GaAs and diamond by 20% on average, the pressure shifts of 16 levels in Si, Ge, GaAs and InP by 19%, and the traceless dipoles of 6 defects in Si and diamond by 26%, with every clear sign right. Most of those levels' shifts are largely the band's own. No other host was checked, and so no oxide or nitride.", "definitions": "Strain and stress are positive in tension. The conventional cell's a lies along x and its b in the plane of x and y, and tensors are listed as xx, yy, zz, yz, xz and xy. The elastic dipole is minus the formation energy's slope in the strain, with the atoms' chemical potentials fixed. The relaxation volume is that energy's slope in the pressure, where 1 Å³ is 6.24 meV/GPa. It's the crystal's change of volume at a fixed number of sites. An atom's listed neighbours are only its nearest, and may leave out bonds that are over about a tenth longer. Under biaxial strain the crystal is a film on the named plane with a free face, and under uniaxial stress a bar along the named direction with free sides, both by linear elasticity. The values hold only for the printed form and its copies under the host's symmetry. Any form on an unlike site or along an unlike bond wasn't strained, though it can lie close in energy and have slopes of the other sign.", "notes": ["By the search it can also take the charge +6, at which it wasn't strained."], "host_crystal": {"space_group": "P2/m", "a_b_c_Å": {"HSE06": [5.751, 3.292, 8.862], "DD-r²SCAN": [5.718, 3.272, 8.774], "r²SCAN": [5.758, 3.296, 8.828]}, "β_in_HSE06_degrees": 103.1, "volume_per_atom_Å3": {"HSE06": 11.67, "DD-r²SCAN": 11.42, "r²SCAN": 11.65}, "bulk_modulus_GPa": {"HSE06": 171, "DD-r²SCAN": 189, "r²SCAN": 176}, "elastic_constants_in_HSE06_GPa": {"C11": 278, "C12": 146, "C13": 133, "C15": 8, "C22": 283, "C23": 132, "C25": -10, "C33": 206, "C35": 2, "C44": 73, "C46": -11, "C55": 71, "C66": 66}, "band_gap_eV": {"HSE06": 3.03, "DD-r²SCAN": 4.2, "r²SCAN": 1.79}, "gap_under_pressure_meV_per_GPa": {"HSE06": 23.1, "DD-r²SCAN": 23.0, "r²SCAN": 19.7}}, "states": [{"charge": 0, "net_spin_μB": 0, "structure_in_HSE06": {"point_group_within_0.1_Å": "m", "in_words": "One S has 1 Ga at 2.25 Å and 3 In at 2.45 to 2.47 Å, and lies on a site of O, which in the perfect crystal has 4 neighbours at a mean 2.15 Å. The host's other largest moves are Ga by 0.39 Å.", "nearest_atoms_Å": ["S 0.00 0.00 0.00", "Ga -0.03 0.00 2.25", "In -1.01 -1.73 -1.42", "In -1.01 1.73 -1.42", "In 2.01 0.00 -1.43"]}, "Bader_charges_and_volumes_in_HSE06": "S -1.00 e and 21.4 Å³; the perfect host's Ga +1.99 e and 8.0 Å³; the perfect host's In +1.98 e and 11.6 Å³; the perfect host's O -1.33 e and 13.1 Å³; the perfect host's Zn +1.35 e and 9.8 Å³", "elastic_dipole_eV": {"HSE06": [12.6, 12.0, 18.2, 0.0, 0.8, 0.0], "DD-r²SCAN": [13.4, 12.8, 20.0, 0.0, 0.8, 0.0], "r²SCAN": [12.6, 12.0, 18.6, 0.0, 0.7, 0.0]}, "relaxation_volume_Å3": {"HSE06": 14.4, "DD-r²SCAN": 14.0, "r²SCAN": 14.0}, "slopes_of_the_formation_energy": {"meV_per_%_of_biaxial_strain": {"(0 0 1)": {"HSE06": -13, "DD-r²SCAN": -17, "r²SCAN": -17}}, "meV_per_%_of_strain_under_uniaxial_stress": {"[1 0 0]": {"HSE06": -7, "DD-r²SCAN": -8, "r²SCAN": -8}}}}], "agreement_of_the_methods": "Each of the defect's volumes and slopes has 3 methods. Of the 2 that aren't close to zero, they agree on every sign, and their range is a median 15% of the largest size.", "series_in_HSE06": {"hydrostatic_pressure": {"volume_change_%": [-1.5, 0.0, 1.5], "pressure_GPa": [2.68, 0.0, -2.45], "band_gap_eV": [3.092, 3.032, 2.974], "charge_0": {"change_in_formation_energy_meV": [236, 0, -226], "mean_distance_from_S_to_its_1_nearest_Ga_Å": [2.233, 2.25, 2.266]}}, "biaxial_strain_on_(0 0 1)": {"strain_%": [-2.0, -1.0, 0.0, 1.0, 2.0], "stress_GPa": [-5.47, -2.64, 0.0, 2.47, 4.77], "volume_change_per_unit_strain": 0.71, "band_gap_eV": [3.303, 3.166, 3.032, 2.904, 2.783], "charge_0": {"change_in_formation_energy_meV": [28, 14, 0, -11, -20], "mean_distance_from_S_to_its_1_nearest_Ga_Å": [2.29, 2.268, 2.25, 2.234, 2.222]}}, "uniaxial_stress_along_[1 0 0]": {"strain_%": [-1.0, 0.0, 1.0], "stress_GPa": [-1.73, 0.0, 1.7], "volume_change_per_unit_strain": 0.24, "band_gap_eV": [3.063, 3.032, 3.002], "charge_0": {"change_in_formation_energy_meV": [6, 0, -7], "mean_distance_from_S_to_its_1_nearest_Ga_Å": [2.255, 2.25, 2.245]}}}, "run_times": ["HSE06 relaxation and search for lower states of the perfect supercell, in the DFT code (168 atoms): 39 s on one H100.", "HSE06 relaxation and search for lower states, in the DFT code (168 atoms): 30 s on one H200.", "HSE06 relaxations and searches for lower states under strain of the perfect supercell, in the DFT code, 3 runs (168 atoms): 62 to 110 s each on one H200.", "HSE06 relaxations and searches for lower states under strain, in the DFT code (168 atoms): 203 s on one H200.", "DD-r²SCAN relaxation and search for lower states of the perfect supercell, in the DFT code (168 atoms): 48 s on one H200.", "DD-r²SCAN relaxation and search for lower states, in the DFT code (168 atoms): 46 s on one H200.", "r²SCAN relaxation and search for lower states of the perfect supercell, in the DFT code (168 atoms): 88 s on 16 vCPUs (AMD EPYC).", "r²SCAN relaxation and search for lower states, in the DFT code (168 atoms): 149 s on 16 vCPUs (AMD EPYC)."]}